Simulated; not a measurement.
{"property": "binding of a point defect to a dislocation", "host": "Rh", "host_structure": "fcc", "dislocation": "1/2⟨110⟩ 60° dislocation", "burgers_vector": "1/2⟨110⟩, 2.67 Å long", "line": "⟨110⟩", "glide_plane": "{111}", "defect": "Bi in place of Rh", "series": ["Substitutes for Rh, and its vacancy, at the 1/2⟨110⟩ 60° dislocation in Rh, by defect", "Bi in place of Rh at the dislocations of Rh, by dislocation", "Substitutional Bi at the 1/2⟨110⟩ 60° dislocation in fcc elements, by host"], "definition": "The defect's energy in the perfect crystal less that at its best place found at the core, each over the same cell without it, so that a positive value means attraction. The defect is defined by the atoms added and removed, and may take any shape.", "cell": "A periodic cell of 630 atoms, 8.0 Å long along the line, has two straight dislocations of opposite sign. Each lies 24 Å from the nearest other, and the cell was strained to cancel its mean normal stresses across the line, which leaves shear stresses of up to 1.8 GPa. Like dislocations repeat every 41 Å on a glide plane, which makes a split or spread core narrower than a lone one. One dislocation takes the defect.", "method": "Plane-wave PAW DFT in our DFT code, at 0 K, with no vibrations or spin–orbit coupling. Every run has a cutoff of 330 eV (the middle of its fade, and below the program's default for many elements), with our DFT code's larger frozen core for Rh, and Gaussian smearing of 0.25 eV. PBEsol relaxed the structures, at its own lattice. The values in r²SCAN and RPBE are single points on those, scaled to each one's own volume. Each supercell's energy follows our DFT code's search for lower electronic states, magnetic ones included. The reference is a perfect supercell of 243 atoms with the same length along the line. Forces are under 0.02 eV/Å, with the atoms over 11 Å across the line from the defect held, on a 1×1×2 k-mesh that is shifted by a quarter step. Half-shifted meshes of 2×3×8 and 3×3×8 in the two cells, run from the same moments with no new search, change PBEsol's binding by +0.04 eV, which is added to each method's value. They also decide between places within 0.08 eV.", "search": "At the core the learned potential PET-MAD made 42 relaxations, from unlike sites and from random leaps. DFT relaxed 5 structures: the lowest of those and some sites picked for their strain or bonding. The perfect crystal was searched likewise, with 1 in DFT.", "known_errors": "This kind of calculation narrowly missed its check against measurements. r²SCAN gave 9 of 13 bindings within a factor of 1.5 (median error 18%), while H in Al, N in Fe, O in Ta and Ag in Al were 36 to 70% too weak. Differences between like cases had 13 of 16 signs right, but a median error of 53%, where 50% was allowed. That covers only the hosts Al, Fe, Ni, Cu, Ag, Ta and W. In a test with embedded-atom potentials, this cell bound a vacancy 15% more strongly in Al and 26% more strongly in Cu than a cell over twice as wide. In 5 DFT repeats, a line at least half as long again changed the binding by 0.015 eV (3%) on average. In 11 random cases, a search twice as wide and from another seed changed none by over 0.03 eV (3%). On nine bindings in Al, Cu, Mo and W, eight of them in smaller cells, r²SCAN in VASP differed by 0.012 eV (2%) on average, and by at most 0.035 eV (9%). On 27 in Al, Nb and Ta it differed by 0.029 eV (4%) on average, and most for Fe, whose moments differed too: by 0.12 eV (14%) in Ta, and by 0.23 eV in Nb, where our DFT code found no binding. In 58 tests of r²SCAN, PBEsol and RPBE on small cells, these settings gave forces within 0.5% of those at 600 eV with the default cores.", "binding_energy_eV": {"PBEsol": 1.01, "r²SCAN": 0.95, "RPBE": 0.9}, "agreement": "All find attraction. They span 0.11 eV, or 12% of their mean size.", "by_place": {"about": "PBEsol's binding at each unlike place that it relaxed, on the relaxations' mesh, plus the finer meshes' change of the best place's binding. So the other rows can be 0.1 eV off.", "columns": ["x from the core's middle (Å)", "y", "the clean site's volume (% over the crystal's)", "nearest atoms", "binding (eV)"], "rows": [[-2.7, 1.3, 7.3, "13 Rh at 2.67–3.25 Å", 1.01], [-5.1, 1.4, 7.0, "13 Rh at 2.67–3.21 Å", 0.95], [6.0, -0.8, -0.8, "11 Rh at 2.58–2.82 Å", 0.09], [3.1, -11.9, -0.2, "12 Rh at 2.71–2.77 Å", -0.01, "between the dislocations"], [-4.4, -3.1, -3.2, "12 Rh at 2.65–2.82 Å", -0.4]]}, "structures_in_PBEsol": {"about": "Of the main states. Atoms are given in Å from the guest, with z along the line, and at the core y normal to {111}. The crystal's nearest neighbours are 2.67 Å apart. A Löwdin charge depends on its basis, and suits only a comparison of the two places.", "clean_core": {"atoms_unlike_the_crystal's_by_common_neighbour_analysis_in_2.67_ang_of_line": {"hcp": 7, "other": 3}}, "at_the_core": {"ang_from_the_core's_middle": 3.0, "side": "away from the extra half-plane (stretched)", "clean_site's_Voronoi_volume_percent_over_the_crystal's": 7.3, "nearest_atoms": "13 Rh at 2.67–3.25 Å", "ang_off_its_site": 0.04, "host_atoms_that_moved_over_0.3_bonds": 0, "Lowdin_charge_e": 0.07, "moment_added_to_the_cell_muB": 0.0, "atoms": ["Bi 0.00 0.00 0.00", "Rh -0.17 -2.35 1.25", "Rh -0.92 2.19 -1.26", "Rh 0.01 -0.06 -2.71", "Rh 0.00 -0.03 2.71", "Rh 1.69 2.16 0.15", "Rh -0.17 -2.37 -1.47", "Rh -0.92 2.19 1.48", "Rh 2.62 -0.03 -1.33", "Rh 2.63 -0.03 1.39", "Rh -2.69 0.02 1.35", "Rh -2.69 0.02 -1.35", "Rh 2.05 -2.28 -0.13", "Rh -2.36 -2.24 -0.08", "Rh 1.59 2.09 -2.53", "Rh 1.59 2.10 2.81", "Rh 2.02 -2.26 2.55", "Rh -3.29 2.23 0.07"]}, "in_the_perfect_crystal": {"nearest_atoms": "12 Rh at 2.71–2.75 Å", "ang_off_its_site": 0.0, "host_atoms_that_moved_over_0.3_bonds": 0, "Lowdin_charge_e": 0.1, "moment_added_to_the_cell_muB": 0.0, "atoms": ["Bi 0.00 0.00 0.00", "Rh 0.00 0.00 -2.71", "Rh 0.00 0.00 2.71", "Rh 0.79 -2.25 1.37", "Rh -1.59 -2.25 0.00", "Rh -0.79 2.25 -1.37", "Rh 1.59 2.25 0.00", "Rh 0.80 -2.25 -1.37", "Rh -0.80 2.25 1.37", "Rh 2.39 0.00 -1.37", "Rh -2.39 0.00 1.37", "Rh 2.39 0.00 1.37", "Rh -2.39 0.00 -1.37", "Rh -1.55 -2.18 -2.67", "Rh 1.55 2.19 2.67", "Rh -1.55 -2.19 2.67", "Rh 1.55 2.19 -2.67", "Rh 3.09 -2.19 0.00", "Rh -3.09 2.19 0.00"]}}, "run_times": ["PBEsol relaxation of the host alone in the dipole's cell, with a search for lower electronic states, in our DFT code (630 atoms): 153 s on one H200.", "a search of a defect's sites and shapes, with the learned potential PET-MAD, 2 runs (243 to 630 atoms): 131 to 199 s each on 16 vCPUs (AMD EPYC).", "PBEsol relaxation of the defect in the dipole's cell, with a search for lower electronic states, in our DFT code, 3 runs (630 atoms): 147 to 148 s each on one H100.", "PBEsol relaxation of the defect in the dipole's cell, with a search for lower electronic states, in our DFT code, 2 runs (630 atoms): 139 to 149 s each on one H200.", "PBEsol single point of the host alone in the dipole's cell, on a finer mesh, in our DFT code (630 atoms): 138 s on one H200.", "PBEsol single point of the defect in the dipole's cell, on a finer mesh, in our DFT code, 2 runs (630 atoms): 172 to 190 s each on one H100.", "r²SCAN single point of the defect in the dipole's cell, with a search for lower electronic states, in our DFT code (630 atoms): 253 s on one H100.", "r²SCAN single point of the host alone in the dipole's cell, with a search for lower electronic states, in our DFT code (630 atoms): 235 s on one H200.", "RPBE single point of the defect in the dipole's cell, with a search for lower electronic states, in our DFT code (630 atoms): 151 s on one H200.", "RPBE single point of the host alone in the dipole's cell, with a search for lower electronic states, in our DFT code (630 atoms): 135 s on one H200.", "PBEsol relaxation of the host alone in the perfect supercell, with a search for lower electronic states, in our DFT code (243 atoms): 627 s on 16 vCPUs (AMD EPYC).", "PBEsol relaxation of the defect in the perfect supercell, with a search for lower electronic states, in our DFT code (243 atoms): 1,025 s on 16 vCPUs (AMD EPYC).", "PBEsol single point of the host alone in the perfect supercell, on a finer mesh, in our DFT code (243 atoms): 26 s on one H100.", "PBEsol single point of the defect in the perfect supercell, on a finer mesh, in our DFT code (243 atoms): 25 s on one H200.", "r²SCAN single point of the defect in the perfect supercell, with a search for lower electronic states, in our DFT code (243 atoms): 1,183 s on 16 vCPUs (Intel Xeon).", "r²SCAN single point of the host alone in the perfect supercell, with a search for lower electronic states, in our DFT code (243 atoms): 1,103 s on 16 vCPUs (AMD EPYC).", "RPBE single point of the defect in the perfect supercell, with a search for lower electronic states, in our DFT code (243 atoms): 877 s on 16 vCPUs (AMD EPYC).", "RPBE single point of the host alone in the perfect supercell, with a search for lower electronic states, in our DFT code (243 atoms): 514 s on 16 vCPUs (AMD EPYC)."]}